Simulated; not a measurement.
{"formula": "Tl2AsF5", "space_group": "Cmcm", "property": "Bader charges", "method": {"name": "r²SCAN+rVV10, with Bader's analysis of the density", "program": "our DFT code", "known_error": "In our tests on over 100 crystals, our DFT code's and VASP's mean charges of an element differed by 0.01 e in the median, and by about 0.3 e at most, in perchlorates, where our DFT code's match a calculation with all the electrons."}, "notes": ["A Bader charge is not an oxidation state: in a salt it's usually smaller, and in an alloy it also counts how the atoms share the space.", "Our own script averages the atoms' charges, and gives any maximum of the density on a bond between two like atoms of a non-metal or metalloid to those atoms.", "The values leave out spin–orbit coupling.", "The remaining notes are on the crystal's structure and ground state.", "Without spin–orbit coupling, the gap in r²SCAN+rVV10 of a halide of Tl or Pb is typically about 10% too narrow.", "With spin–orbit coupling a gap in r²SCAN+rVV10 is usually too narrow, so it needn't be nearer the real one than the gap without."], "caution": "The crystal's structure or ground state is in some doubt; see the notes after the results.", "values": {"mean_charges_e": {"Tl": 0.89, "As": 2.03, "F": -0.76}, "mean_basin_volumes_Å3": {"Tl": 26.5, "As": 14.2, "F": 13.8}}, "structure": {"cell": {"a": 6.169, "b": 13.288, "c": 6.637}, "sites": [["Tl", "4c", 0, 0.0522, 0.25], ["Tl", "4c", 0, 0.741, 0.25], ["As", "4c", 0, 0.4043, 0.25], ["F", "4c", 0, 0.2696, 0.25], ["F", "16h", 0.2264, 0.3839, 0.0449]], "relaxed_in": "r²SCAN+rVV10", "starting_structure": "a guess, made by putting other elements into another crystal's structure, and relaxing or resizing it with learned potentials"}, "ground_state": {"method": "r²SCAN+rVV10", "program": "our DFT code", "energy_above_hull_meV_per_atom": 0, "magnetic_order": "none"}, "notes_on_the_results": {"notes": ["The remaining notes are on the crystal's structure and ground state.", "Learned potentials relaxed some other structures of this formula and put them higher, and DFT didn't calculate them, so one may still be lower."]}, "run_times": {"this_property": ["Our DFT code, r²SCAN+rVV10 single point with Bader charges (16 atoms, 144 k-points): 20 s on 4 vCPUs (AMD EPYC)."]}}